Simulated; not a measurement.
{"series": "Core-level shifts of the host's atoms around a guest on a site of Si next to P on a site of Si in β-Si₃N₄", "what_changes": "the guest and the charge, and with them at times the shape or the kind of site", "about": "These values are gathered from the members' own records, and the series may have further members that aren't given here. A pair of members is compared in the methods that have both. The methods disagree on it if two put it in opposite orders, each by more than any stated margin, and it's otherwise too close to tell if one is within that margin. Signs are counted likewise. A percentage is null where the mean size is within the margin. Agreement between methods doesn't show that they're right.", "quantities": [{"quantity": "the N 1s shift of any N that is bonded to H, or else of the defect's own N, or else of the one whose bonds it changes most, or if our count of bonds finds none, of the one within 5.5 Å that has the largest initial-state shift, against its own site in the perfect crystal (or, if it's on none, the mean of the sites), in eV", "methods_and_checks": ["Each is a ΔSCF shift in VASP, with a whole core hole, on r²SCAN's structure in a cell of 168 sites, and is positive for a higher binding energy. A small v is a vacancy. This method missed its lab check: r²SCAN's shifts of hosts' atoms were a mean 56% off those measured for the same bonds at surfaces, at interfaces and in films, mostly too large at charged defects and too small at neutral ones, and its shifts of guests were 89% off. That of Si–H in silicon had the wrong sign, and no metal's line was checked."], "members": [{"member": "B_Si–P_Si(0)", "note": "The N is on or near a site of its own, 1.6 Å from the nearest part of the defect, and has 1 P at 1.63 Å, 1 Si at 1.76 Å and 1 B at 1.77 Å. Another N's initial-state shift in r²SCAN is the other way, -0.39 eV against this one's +0.47.", "r²SCAN": 0.27, "HSE06": 0.29, "PBEsol": 0.29}, {"member": "C_Si–P_Si(+1)", "note": "The N is on or near a site of its own, 1.5 Å from the nearest part of the defect, and has 1 P at 1.55 Å and 1 Si at 1.67 Å. Another N's initial-state shift in r²SCAN is the other way, +2.05 eV against this one's -0.59.", "r²SCAN": -0.7, "HSE06": -0.73, "PBEsol": -0.65}, {"member": "C_Si–P_Si(-1)", "note": "The N is on or near a site of its own, 1.5 Å from the nearest part of the defect, and has 1 P at 1.54 Å and 1 Si at 1.66 Å.", "r²SCAN": -1.71, "HSE06": -1.75, "PBEsol": -1.64}, {"member": "C_Si–P_Si(-3)", "note": "The N is on or near a site of its own, 1.5 Å from the nearest part of the defect, and has 1 P at 1.53 Å and 1 Si at 1.64 Å.", "r²SCAN": -3.04, "HSE06": -3.1, "PBEsol": -2.94}, {"member": "Ge_Si–P_Si(+1)", "note": "The N is on or near a site of its own, 1.6 Å from the nearest part of the defect, and has 1 P at 1.64 Å, 1 Si at 1.77 Å and 1 Ge at 1.88 Å.", "r²SCAN": 1.31, "HSE06": 1.34, "PBEsol": 1.27}, {"member": "Ge_Si–P_Si(-1)", "note": "The N is on or near a site of its own, 1.7 Å from the nearest part of the defect, and has 1 Si at 1.73 Å, 1 P at 1.74 Å and 1 Ge at 1.83 Å.", "r²SCAN": -0.47, "HSE06": -0.46, "PBEsol": -0.45}, {"member": "Hf_Si–P_Si(+1)", "note": "The N is on or near a site of its own, 1.6 Å from the nearest part of the defect, and has 1 P at 1.60 Å, 1 Si at 1.73 Å and 1 Hf at 2.04 Å.", "r²SCAN": 0.69, "HSE06": 0.71, "PBEsol": 0.67}, {"member": "Hf_Si–P_Si(-1)", "note": "The N is on or near a site of its own, 1.6 Å from the nearest part of the defect, and has 1 P at 1.62 Å, 1 Si at 1.69 Å and 1 Hf at 2.04 Å.", "r²SCAN": -0.7, "HSE06": -0.69, "PBEsol": -0.69}, {"member": "Hf_Si–P_Si(-3)", "note": "The N is on or near a site of its own, 1.8 Å from the nearest part of the defect, and has 2 Si at 1.72 to 1.77 Å, 1 P at 1.83 Å and 1 Hf at 2.37 Å.", "r²SCAN": -1.03, "HSE06": -1.01, "PBEsol": -1.02}, {"member": "Mg_Si–P_Si(-1)", "note": "The N is on or near a site of its own, 1.6 Å from the nearest part of the defect, and has 1 P at 1.57 Å, 1 Si at 1.70 Å and 1 Mg at 1.98 Å. Another N's initial-state shift in r²SCAN is the other way, +0.53 eV against this one's -0.98.", "r²SCAN": -0.92, "HSE06": -0.95, "PBEsol": -0.9}, {"member": "P_Si–P_Si(-2)", "note": "The N is on or near a site of its own, 1.5 Å from the nearest part of the defect, and has 1 P at 1.53 Å and 1 Si at 1.66 Å.", "r²SCAN": -2.08, "HSE06": -2.13, "PBEsol": -2.02}, {"member": "P_Si–P_Si(0)", "note": "The N is on or near a site of its own, 1.5 Å from the nearest part of the defect, and has 1 P at 1.54 Å and 1 Si at 1.67 Å.", "r²SCAN": -1.2, "HSE06": -1.23, "PBEsol": -1.14}], "agreement": {"margin": 0.1, "all methods": {"on_each_member's_sign": {"agree": 12, "disagree": 0}, "on_each_pair's_order": {"agree": 64, "disagree": 0, "too_close_to_tell": 2}}, "HSE06 against r²SCAN": {"on_each_member's_sign": {"agree": 12, "disagree": 0}, "on_each_pair's_order": {"agree": 64, "disagree": 0, "too_close_to_tell": 2}, "mean_difference": -0.0108, "mean_absolute_difference_as_percent_of_the_mean_size": 2.5, "mean_absolute_difference_in_changes_between_members_as_percent_of_their_mean_size": 2.7}, "PBEsol against r²SCAN": {"on_each_member's_sign": {"agree": 12, "disagree": 0}, "on_each_pair's_order": {"agree": 65, "disagree": 0, "too_close_to_tell": 1}, "mean_difference": 0.03, "mean_absolute_difference_as_percent_of_the_mean_size": 3.4, "mean_absolute_difference_in_changes_between_members_as_percent_of_their_mean_size": 3.3}}}]}